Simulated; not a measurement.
{"formula": "In5GaS6", "space_group": "P2_1/m", "property": "band gap", "method": {"name": "HSE06, without phonons or spin–orbit coupling, but for the values that name the coupling", "program": "dft", "known_error": "In our tests on 150 semiconductors to which it gave 1 to 4 eV, HSE06 missed the measured gap by 0.3 eV on average, and was up to about 1 eV too narrow in ionic ones."}, "notes": ["HSE06's band edges were sought on its k-mesh, at points where the ground state's bands lie at or near their edges, and where its own levels pointed to a narrower gap. So a place that symmetry doesn't fix is usually taken from those bands, and is only rough.", "Coordinates of k are in the reciprocal axes of the conventional cell."], "structure": {"cell": {"a": 8.831, "b": 3.923, "c": 17.421, "beta": 93.78}, "sites": [["In", "2e", 0.0364, 0.25, 0.1251], ["In", "2e", 0.1116, 0.25, 0.6182], ["In", "2e", 0.3124, 0.25, 0.5005], ["In", "2e", 0.657, 0.25, 0.9514], ["In", "2e", 0.7582, 0.25, 0.1863], ["Ga", "2e", 0.3311, 0.25, 0.2907], ["S", "2e", 0.0588, 0.25, 0.3646], ["S", "2e", 0.1649, 0.25, 1.0007], ["S", "2e", 0.3124, 0.25, 0.7326], ["S", "2e", 0.5342, 0.25, 0.087], ["S", "2e", 0.5965, 0.25, 0.5762], ["S", "2e", 0.7945, 0.25, 0.8212]], "relaxed_in": "r²SCAN", "starting_structure": "a guess, made by putting other elements into another crystal's structure, and relaxing or resizing it with learned potentials"}, "values": {"band_gap_eV": 1.61, "gap_type": "indirect, but nearly direct", "valence_top_at": "zone-boundary point k = (0, 0, 0.5)", "conduction_bottom_at": "near k = (0.33, 0, 0.16)", "least_direct_gap_eV": 1.64, "least_direct_gap_at": "near k = (0.33, 0, 0.16)", "band_gap_with_spin_orbit_eV": 1.61}, "ground_state": {"method": "r²SCAN", "program": "dft", "energy_above_hull_meV_per_atom": 79, "band_gap_eV": 1.25, "magnetic_order": "none"}, "notes_on_the_results": {"notes": ["At their nearest, the two edges' k-points lie 0.26 Å⁻¹ apart.", "Spin–orbit coupling doesn't change the gap in r²SCAN on this structure, and so is taken not to change HSE06's."]}, "run_times": {"this_property": ["HSE06 single point with band energies (24 atoms, 30 k-points, bands at 6 k-points): 44 s on 32 vCPUs (AMD EPYC).", "r²SCAN+SOC single point with band energies (24 atoms, 16 k-points, with a search for the band edges over many further k-points): 26 s on 16 vCPUs (AMD EPYC).", "Together these used 30 vCPU-minutes.", "Of these, the runs added for a study of the band edges with spin–orbit coupling (methods run: r²SCAN+SOC) used 6.9 vCPU-minutes.", "A calculation may also rest on runs that weren't added for it."]}}